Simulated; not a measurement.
{"formula": "ScHf2Ru3", "space_group": "P-3m1", "property": "orbital make-up of the electronic states", "method": {"name": "r²SCAN, with Löwdin's projections of the states", "program": "our DFT code", "known_error": "In our tests on 61 crystals, our DFT code and VASP agreed within 0.05 eV on a centre and 1 point on a share nine times in ten, but another choice of orbitals often changes a share by 10 to 60% of itself, and typically moves a centre by 0.1 eV, or by 0.3 for an early metal's d and 0.7 for a metal's p."}, "notes": ["Our DFT code projects the states on free atoms' orbitals, made orthogonal by Löwdin's method, and our own script averages over energy, so counts and shares are approximate.", "A shell's centre is the mean energy of the middle 80% of its filled states, over all its element's atoms, and its marks are the means around their 10% and 90% points. Its count includes its share of the bonds, so a formally empty shell has one too.", "Energies are from the Fermi level, and states are counted down to −12 eV, or −17 for Sc 3d and Hf 5d. A shell may have gaps between its marks, so its centre is a mean and needn't be a level. Weight in a distant band can pull a mark far out, and the centre too.", "Densities of states are of both spins, and are converged to about 5%, except beside narrow peaks and in dips. Those at the Fermi level are averaged over about 0.1 eV, so beside a steep edge they take in its tail.", "The rest of the states lies in shells that aren't named, such as most elements' outer s, or in no orbital, as between the atoms. Most metals' empty p shells aren't projected on, so their neighbours' counts and shares take in part of that weight.", "The d shell of Sc is wide enough to take in part of the neighbours' states, so its weight in the filled states and at the Fermi level can be too high.", "These states are calculated without spin–orbit coupling, which would split Hf 5d."], "structure": {"cell": {"a": 4.549, "c": 11.14}, "sites": [["Sc", "2d", "1/3", "2/3", 0.1653], ["Hf", "1a", 0, 0, 0], ["Hf", "1b", 0, 0, 0.5], ["Hf", "2d", "1/3", "2/3", 0.6699], ["Ru", "2c", 0, 0, 0.2523], ["Ru", "2d", "1/3", "2/3", 0.4187], ["Ru", "2d", "1/3", "2/3", 0.9165]], "relaxed_in": "r²SCAN", "starting_structure": "a guess, made by putting other elements into another crystal's structure, and relaxing or resizing it with learned potentials"}, "values": {"filled_shells": {"Sc 3d": {"electrons_per_atom": 1.8, "centre_eV": -2.06, "lower_mark_eV": -3.8, "upper_mark_eV": -0.5}, "Hf 5d": {"electrons_per_atom": 2.9, "centre_eV": -2.5, "lower_mark_eV": -4.1, "upper_mark_eV": -0.7}, "Ru 4d": {"electrons_per_atom": 7.4, "centre_eV": -2.19, "lower_mark_eV": -3.7, "upper_mark_eV": -0.9}}, "states_at_the_fermi_level_per_eV_per_atom": 0.27, "mean_states_per_eV_per_atom_in_ranges_from_the_fermi_level": {"−1.5 to 0 eV": 1.09, "−0.3 to 0 eV": 0.36, "0 to 0.3 eV": 0.25, "0 to 1.5 eV": 0.28}, "shares_at_the_fermi_level_percent": {"Ru 4d": 32, "Hf 5d": 26, "Sc 3d": 10, "the rest": 32}, "states_at_the_fermi_level_per_eV_per_atom_of_its_element": {"Sc 3d": 0.16, "Hf 5d": 0.2, "Ru 4d": 0.17}}, "ground_state": {"method": "r²SCAN", "program": "our DFT code", "energy_above_hull_meV_per_atom": 0, "magnetic_order": "none"}, "notes_on_the_results": {"notes": ["Within 1.5 eV of the Fermi level the density of states, per eV and atom and averaged over about 0.1 eV, is highest (1.98) at −1.30 eV. Within 1.5 eV of the Fermi level it is lowest (0.082) at +0.85 eV."]}, "run_times": {"this_property": ["Our DFT code, r²SCAN single point with density of states (12 atoms, 324 k-points, 1,734-point k-mesh for the density of states): 53 s on 16 vCPUs (Intel Xeon)."]}}